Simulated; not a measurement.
{"property": "how strain changes a point defect's energies", "host": "α-quartz", "formula": "SiO2", "defect": "Sc on a site of Si", "symbol": "Sc_Si", "method": "Plane-wave PAW DFT, in a supercell of 144 sites with one k-point away from Γ, Gaussian smearing of 0.01 eV and no symmetry, at 0 K and without vibrations, dispersion or spin–orbit coupling. Each charge starts from its own lowest site, structure and spin, which a search of many sites, rebonded shapes and random moves had found in r²SCAN and HSE06, without strain. HSE06 relaxed the atoms to 0.005 eV/Å without strain, and to 0.01 at each strain of the series. DD-r²SCAN, r²SCAN and HSEsol each moved the atoms again, without strain. Each method has its own lattice and elastic constants, and its cutoff's middle is 510 eV in HSE06, 570 eV in DD-r²SCAN, 570 eV in r²SCAN and 570 eV in HSEsol. DD-r²SCAN is a dielectric-dependent global hybrid on r²SCAN, whose 41.7% of exact exchange is the inverse of r²SCAN's optical permittivity. G₀W₀ gives only the slope of the host's gap, on r²SCAN's orbitals and lattice and among 4×4×2 k-points, and warned that its gap or screening isn't converged. Each relaxed cell was searched for lower electronic states, with an open shell's net spin held. A strained one starts from the unstrained structure and magnetic order, so another form may come lower under strain. Dipoles come from the stress less the perfect supercell's, averaged over the defect's own symmetry. Charged formation energies have Kumagai and Oba's correction, with r²SCAN's static permittivity and its slope in the strain. Their dipoles take the band edge's own slope, in place of the program's estimated offset.", "known_error": "Against measurements, and as a share of their mean size, HSE06 missed the volumes of 12 dopants in Si, Ge, GaAs and diamond by 20% on average, the pressure shifts of 16 levels in Si, Ge, GaAs and InP by 19%, and the traceless dipoles of 6 defects in Si and diamond by 26%, with every clear sign right. Most of those levels' shifts are largely the band's own. No other host was checked, and so no oxide or nitride.", "definitions": "Strain and stress are positive in tension. The conventional cell's a lies along x and its b in the plane of x and y, and tensors are listed as xx, yy, zz, yz, xz and xy. The elastic dipole is minus the formation energy's slope in the strain, with the atoms' chemical potentials fixed. The relaxation volume is that energy's slope in the pressure, where 1 Å³ is 6.24 meV/GPa. It's the crystal's change of volume at a fixed number of sites. An atom's listed neighbours are only its nearest, and may leave out bonds that are over about a tenth longer. A charged defect's values depend on where its electrons go, and have the Fermi level tied to the valence band's top unless they name the conduction band. Where a strain splits either edge, dipoles and slopes take its mean, while the series takes the highest valence state and the lowest conduction one. Under biaxial strain the crystal is a film on the named plane with a free face, and under uniaxial stress a bar along the named direction with free sides, both by linear elasticity. Slopes are for the printed orientation under each equivalent plane or direction. The series takes at each sign the one that lowers the energy most, as if the defect could turn. Each charge is oriented and turned by itself, so the difference of two charges' printed slopes needn't be a level's. The values hold only for the printed form and its copies under the host's symmetry. Any form on an unlike site or along an unlike bond wasn't strained, though it can lie close in energy and have slopes of the other sign.", "notes": ["In this host relaxation volumes, and the slopes that follow from them, can depend on the supercell's size. In r²SCAN a larger supercell changed 5 of 14 tested states' relaxation volumes in this host by 12 to 26%.", "A charged state's volume from the pressure series' energies is rough in this host. A level that involves a strongly relaxed state can depend on the cell. ", "By the search it can also take the charge +1, at which it wasn't strained.", "All the methods share a supercell and k-point that needn't have the host's symmetry. Where an unpaired electron has nearly equal orbitals to choose from, that can pick one or turn the dipole.", "r²SCAN has no value for the charge 0, since its spin was shared out differently."], "host_crystal": {"space_group": "P3_221", "a_b_c_Å": {"HSE06": [4.982, 4.982, 5.467], "DD-r²SCAN": [4.904, 4.904, 5.392], "r²SCAN": [4.919, 4.919, 5.416], "HSEsol": [4.932, 4.932, 5.418]}, "volume_per_atom_Å3": {"HSE06": 13.06, "DD-r²SCAN": 12.48, "r²SCAN": 12.61, "HSEsol": 12.68}, "bulk_modulus_GPa": {"HSE06": 32, "DD-r²SCAN": 36, "r²SCAN": 38, "HSEsol": 31}, "elastic_constants_in_HSE06_GPa": {"C11": 87, "C12": -3, "C13": 7, "C14": 20, "C24": -20, "C33": 94, "C44": 55, "C56": 20, "C66": 45}, "band_gap_eV": {"HSE06": 7.7, "DD-r²SCAN": 10.63, "r²SCAN": 6.61, "HSEsol": 7.73}, "gap_under_pressure_meV_per_GPa": {"HSE06": 105.0, "DD-r²SCAN": 129.0, "r²SCAN": 93.1, "HSEsol": 104.0, "G₀W₀": 77.2}, "dipole_to_add_per_unit_charge_for_the_conduction_band_in_HSE06_eV": [3.5, 3.5, 3.0, 0.0, 0.0, 0.0]}, "states": [{"charge": 0, "net_spin_μB": 1, "structure_in_HSE06": {"point_group_within_0.04_Å": "1", "in_words": "One Sc has 3 O at 1.89 to 1.91 Å and 1 O at 2.12 Å, and lies 0.36 Å from a site of Si, which in the perfect crystal has 4 neighbours at a mean 1.61 Å. The host's other largest moves are O by 0.52 Å, O by 0.48 Å, O by 0.44 Å and O by 0.35 Å. The largest moments, in μB, are 0.77 on O.", "nearest_atoms_Å": ["Sc 0.00 0.00 0.00", "O -0.98 1.30 0.96", "O -1.00 -1.49 -0.60", "O 1.32 0.64 -1.21", "O 1.36 -0.76 1.44", "O -1.73 2.06 3.33", "O -1.28 -3.98 -1.18"]}, "Bader_charges_and_volumes_in_HSE06": "Sc +2.15 e and 9.9 Å³; the perfect host's O -1.68 e and 18.2 Å³; the perfect host's Si +3.35 e and 2.7 Å³", "elastic_dipole_eV": {"HSE06": [1.1, 9.0, 3.5, 2.3, 0.0, 0.0], "DD-r²SCAN": [0.8, 9.9, 3.9, 2.7, -0.2, 0.2], "HSEsol": [1.0, 8.6, 2.9, 2.7, 0.1, 0.0]}, "relaxation_volume_Å3": {"HSE06": 23.1, "DD-r²SCAN": 22.0, "HSEsol": 22.1}, "slopes_of_the_formation_energy": {"meV_per_%_of_biaxial_strain": {"(0 0 1)": {"HSE06": -96, "DD-r²SCAN": -101, "HSEsol": -92}}, "meV_per_%_of_strain_under_uniaxial_stress": {"[1 0 0]": {"HSE06": 4, "DD-r²SCAN": 20, "HSEsol": 12}, "[1 1 0], [0 1 0]": {"HSE06": -71, "DD-r²SCAN": -74, "HSEsol": -67}}}}, {"charge": -1, "net_spin_μB": 0, "structure_in_HSE06": {"point_group_within_0.1_Å": "2", "in_words": "One Sc has 4 O at 1.93 to 1.94 Å, and lies 0.19 Å from a site of Si, which in the perfect crystal has 4 neighbours at a mean 1.61 Å. The host's other largest moves are O by 0.48 Å, O by 0.46 Å, O by 0.35 Å and O by 0.34 Å.", "nearest_atoms_Å": ["Sc 0.00 0.00 0.00", "O -1.08 1.41 0.73", "O -1.14 -1.40 -0.70", "O 1.16 -0.70 1.38", "O 1.14 0.68 -1.40", "O -1.89 2.05 3.16", "O -1.44 3.91 1.30"]}, "Bader_charges_and_volumes_in_HSE06": "Sc +2.15 e and 9.7 Å³", "elastic_dipole_eV": {"HSE06": [0.3, 9.9, 4.0, -0.3, 0.0, 0.0], "DD-r²SCAN": [0.8, 10.5, 4.5, -0.4, 0.0, 0.0], "r²SCAN": [1.1, 10.0, 4.5, -0.3, 0.0, 0.0], "HSEsol": [0.5, 9.5, 3.7, -0.4, 0.0, 0.0]}, "relaxation_volume_Å3": {"HSE06": 24.1, "DD-r²SCAN": 23.7, "r²SCAN": 22.1, "HSEsol": 23.9}, "relaxation_volume_with_the_Fermi_level_at_the_conduction_band_Å3": {"HSE06": 7.2, "DD-r²SCAN": 3.0, "r²SCAN": 7.2, "HSEsol": 7.3}, "slopes_of_the_formation_energy": {"meV_per_%_of_biaxial_strain": {"(0 0 1)": {"HSE06": -97, "DD-r²SCAN": -106, "r²SCAN": -100, "HSEsol": -95}}, "meV_per_%_of_strain_under_uniaxial_stress": {"[1 0 0]": {"HSE06": 3, "DD-r²SCAN": 9, "r²SCAN": 9, "HSEsol": 6}, "[1 1 0], [0 1 0]": {"HSE06": -71, "DD-r²SCAN": -72, "r²SCAN": -67, "HSEsol": -66}}}}], "levels": [{"transition": "(0/-1)", "above_the_valence_band_eV": {"HSE06": 1.43, "DD-r²SCAN": 3.22, "HSEsol": 1.38}, "growth_of_its_distance_from_the_valence_band_meV_per_GPa": {"HSE06": 6, "DD-r²SCAN": 11, "HSEsol": 11}, "growth_of_its_distance_from_the_conduction_band_meV_per_GPa": {"HSE06": 99, "DD-r²SCAN": 118, "HSEsol": 93}}], "agreement_of_the_methods": "Each of the defect's volumes and slopes has 3 to 4 methods. Of the 11 that aren't close to zero, they agree on every sign, and their range is a median 10% of the largest size. They agree on the order of the charges' volumes.", "series_in_HSE06": {"hydrostatic_pressure": {"volume_change_%": [-1.5, 0.0, 1.5], "pressure_GPa": [0.52, 0.0, -0.45], "band_gap_eV": [7.754, 7.702, 7.649], "charge_0": {"change_in_formation_energy_meV": [70, 0, -67], "mean_distance_from_Sc_to_its_3_nearest_O_Å": [1.895, 1.896, 1.896]}, "charge_-1": {"change_in_formation_energy_meV": [73, 0, -72], "mean_distance_from_Sc_to_its_4_nearest_O_Å": [1.931, 1.932, 1.932]}, "(0/-1)_above_the_valence_band_eV": [1.43, 1.427, 1.422]}, "biaxial_strain_on_(0 0 1)": {"strain_%": [-2.0, -1.0, 0.0, 1.0, 2.0], "stress_GPa": [-1.82, -0.88, 0.0, 0.78, 1.53], "volume_change_per_unit_strain": 1.85, "band_gap_eV": [7.834, 7.768, 7.702, 7.633, 7.55], "rise_of_the_valence_top_beyond_its_mean_slope_meV": [-1, -1, 0, 4, 21], "charge_0": {"change_in_formation_energy_meV": [188, 95, 0, -95, -188], "mean_distance_from_Sc_to_its_3_nearest_O_Å": [1.893, 1.894, 1.896, 1.897, 1.899]}, "charge_-1": {"change_in_formation_energy_meV": [194, 97, 0, -97, -203], "mean_distance_from_Sc_to_its_4_nearest_O_Å": [1.93, 1.93, 1.932, 1.933, 1.934]}, "(0/-1)_above_the_valence_band_eV": [1.432, 1.429, 1.427, 1.425, 1.412]}, "uniaxial_stress_along_[1 0 0]_unless_another_is_named": {"strain_%": [-1.0, 0.0, 1.0], "stress_GPa": [-0.8, 0.0, 0.8], "volume_change_per_unit_strain": 0.89, "band_gap_eV": [7.733, 7.702, 7.657], "rise_of_the_valence_top_beyond_its_mean_slope_meV": [0, 0, 13], "charge_0": {"direction": ["[1 0 0]", null, "[1 1 0]"], "change_in_formation_energy_meV": [-6, 0, -73], "mean_distance_from_Sc_to_its_3_nearest_O_Å": [1.897, 1.896, 1.897]}, "charge_-1": {"direction": ["[1 0 0]", null, "[1 1 0]"], "change_in_formation_energy_meV": [-3, 0, -85], "mean_distance_from_Sc_to_its_4_nearest_O_Å": [1.932, 1.932, 1.933]}, "(0/-1)_above_the_valence_band_eV": [1.43, 1.427, 1.414]}}, "run_times": ["HSE06 relaxation and search for lower states of the perfect supercell, in the DFT code (144 atoms): 24 s on one H200.", "HSE06 relaxation and search for lower states, in the DFT code, 2 runs (144 atoms): 24 to 51 s each on one H100.", "HSE06 relaxations and searches for lower states under strain of the perfect supercell, in the DFT code, 2 runs (144 atoms): 36 to 37 s each on one H100.", "HSE06 relaxations and searches for lower states under strain of the perfect supercell, in the DFT code, 2 runs (144 atoms): 39 to 68 s each on one H200.", "HSE06 relaxations and searches for lower states under strain, in the DFT code, 2 runs (144 atoms): 199 to 219 s each on one H100.", "DD-r²SCAN relaxation and search for lower states of the perfect supercell, in the DFT code (144 atoms): 47 s on one H200.", "DD-r²SCAN relaxation and search for lower states, in the DFT code, 2 runs (144 atoms): 39 to 68 s each on one H100.", "r²SCAN relaxation and search for lower states of the perfect supercell, in the DFT code (144 atoms): 97 s on 8 vCPUs (AMD EPYC).", "r²SCAN relaxation and search for lower states, in the DFT code, 2 runs (144 atoms): 301 to 304 s each on 8 vCPUs (Intel Xeon).", "HSEsol relaxation and search for lower states of the perfect supercell, in the DFT code (144 atoms): 46 s on one H200.", "HSEsol relaxation and search for lower states, in the DFT code, 2 runs (144 atoms): 39 to 56 s each on one H100."]}